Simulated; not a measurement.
{"property": "segregation of a dopant, solute or vacancy to a planar fault", "host": "W", "host_structure": "bcc", "fault": "top of the slip by 1/2[1 -1 1] on (1 1 0)", "guest": "Ni on a site of W", "series": ["Guests on sites of W at the top of the slip by 1/2[1 -1 1] on (1 1 0) in bcc W"], "definition": "A segregation energy is that of the cell with the guest at a site, less that with it at the reference, 10.2 Å from the fault's middle. A negative one means that the fault binds the guest. The crystal has slipped by 0.50 of the vector, where its energy is highest, so a negative one lowers the barrier to slip.", "method": "r²SCAN, with plane waves and PAW, in a fixed periodic cell of 120 sites, in which the faults lie 23 Å apart and the guest 9.0 Å from its images. The learned potential PET-MAD, which knows no charge, relaxed 15 starts, with the guest or its neighbours pushed off each site. r²SCAN relaxed every atom, from each ideal site, keeping each start's symmetry, with each atomic plane's centre held sideways. The plane waves faded out smoothly about a cutoff of 480 eV, with Gaussian smearing of 0.2 eV, and energies are taken to zero width. It was relaxed on 4×3×1 k-points, and its energy is on 7×6×2 (generalised). The DFT code's search for lower electronic states ran on each final structure, on the coarser mesh, and included magnetic ones. PBEsol and RPBE repeated the main sites as single points on r²SCAN's structures, at 360 and 360 eV. The structures were scaled by 0.995 for PBEsol and 1.009 for RPBE, which brings the pure host to that functional's own volume. There is no spin–orbit coupling, and no vibration or temperature. Neighbours are listed out to 3.35 Å, or to 1.22 times the nearest one's distance if that is more.", "known_errors": "These segregation energies haven't been checked against measurements. Wider or longer cells, or denser k-meshes, moved the energies of ten substitutional solutes in nonmagnetic elemental metals by 0.005 eV (5%) on average, and at most by 0.02. Larger cells weren't tried in compounds. A search with three times the starts and no symmetry changed one of 13 cases drawn at random, none of them an interstitial, by over 0.01 eV. That was Ni in TiN, by 0.06, which can leave its site in several directions. A metal's expansion is an estimate, corrected by the finer mesh's stress and a guessed stiffness, and can differ by 0.05 Å from its relaxed structure's.", "doubts": ["Some of these results are doubtful; see the notes after them."], "segregation_energy_on_the_site_nearest_the_fault's_middle_eV": {"r2SCAN": -0.976, "PBEsol": -0.913, "RPBE": -0.871}, "agreement": "The methods agree on the sign. They span 0.105, or 11% of their mean size.", "sites": [{"height_ang": -1.22, "segregation_energy_eV": {"r2SCAN": -0.976, "PBEsol": -0.913, "RPBE": -0.871}, "r2SCAN": {"without_the_guest": {"neighbours_ang": "6 W at 2.744, 2 W at 2.796, 4 W at 3.169", "bader_charge_e": 0.0}, "neighbours_ang": "2 W at 2.623, 1 W at 2.706, 1 W at 2.720, 2 W at 2.739, 2 W at 2.816, 2 W at 3.028, 1 W at 3.106, 1 W at 3.112", "move_off_the_site_ang": 0.15, "bader_charge_e": -0.42, "segregation_on_the_coarser_mesh_eV": -0.982}}, {"height_ang": -3.46, "segregation_energy_eV": {"r2SCAN": -0.201, "PBEsol": -0.161, "RPBE": -0.167}, "r2SCAN": {"without_the_guest": {"neighbours_ang": "2 W at 2.738, 6 W at 2.744, 2 W at 3.164, 4 W at 3.169", "bader_charge_e": 0.0}, "neighbours_ang": "2 W at 2.721, 1 W at 2.732, 3 W at 2.740, 2 W at 2.750, 4 W at 3.118, 1 W at 3.129, 1 W at 3.137", "move_off_the_site_ang": 0.01, "bader_charge_e": -0.34, "segregation_on_the_coarser_mesh_eV": -0.182}}, {"height_ang": -5.69, "segregation_energy_eV": {"r2SCAN": 0.033}, "r2SCAN": {"without_the_guest": {"neighbours_ang": "2 W at 2.738, 6 W at 2.744, 4 W at 3.166, 2 W at 3.169", "bader_charge_e": 0.0}, "neighbours_ang": "1 W at 2.722, 4 W at 2.731, 3 W at 2.740, 2 W at 3.122, 3 W at 3.129, 1 W at 3.143", "move_off_the_site_ang": 0.02, "bader_charge_e": -0.33, "segregation_on_the_coarser_mesh_eV": 0.045}}, {"height_ang": -7.93, "segregation_energy_eV": {"r2SCAN": 0.037}, "r2SCAN": {"without_the_guest": {"neighbours_ang": "8 W at 2.745, 6 W at 3.169", "bader_charge_e": 0.0}, "neighbours_ang": "1 W at 2.722, 2 W at 2.729, 2 W at 2.736, 2 W at 2.743, 1 W at 2.746, 3 W at 3.121, 2 W at 3.136, 1 W at 3.143", "move_off_the_site_ang": 0.02, "bader_charge_e": -0.32, "segregation_on_the_coarser_mesh_eV": 0.069}}, {"height_ang": -10.18, "role": "the reference", "stands_at_eV": 0.0, "r2SCAN": {"without_the_guest": {"neighbours_ang": "8 W at 2.744, 6 W at 3.169", "bader_charge_e": 0.0}, "neighbours_ang": "2 W at 2.726, 3 W at 2.734, 3 W at 2.744, 3 W at 3.121, 2 W at 3.135, 1 W at 3.142", "move_off_the_site_ang": 0.01, "bader_charge_e": -0.32}}], "change_in_the_fault's_energy_for_each_percent_of_those_sites_mJ_per_m2": {"about": "It's an estimate for dilute guests spread at random, with no segregation. One part sums the energies on the 6 atomic planes of W nearest the fault, and is uncertain by about 5.0, from the reference alone. The other is from the clean fault's energies in the DFT code under biaxial strains of ±2%, as each per cent changes the lattice by −0.081%, taken as alike along all axes.", "r2SCAN": -53.1, "its_parts": {"from_the_sites": -51.6, "from_the_lattice": -1.5}}, "relaxation_volume_at_the_reference_from_the_cell's_pressure_r2SCAN_ang3": -3.9, "clean_fault_r2SCAN": {"energy_mJ_per_m2": 1942, "expansion_along_the_normal_ang": 0.18, "volume_for_each_site_ang3": 16.04}, "perfect_crystal_r2SCAN": {"space_group": "Im-3m (229)", "unstrained_cell_to_which_the_indices_refer": {"a_ang": 3.169, "b_ang": 3.169, "c_ang": 3.169, "alpha": 90.0, "beta": 90.0, "gamma": 90.0}, "bulk_modulus_at_fixed_shape_and_sites_GPa": 319}, "structures_r2SCAN": {"about": "The atoms are those nearest the guest, in Å from it, with z along the fault's normal.", "cell_ang": [[7.318, -5.175, 0.0], [1.83, 10.35, 0.0], [0.457, -1.294, 22.59]], "at_a_height_of_-1.22_ang": ["Ni 0.000 0.000 0.000", "W 0.924 1.291 -2.085", "W -0.925 -1.300 -2.084", "W -0.910 2.543 0.160", "W 0.910 -2.558 0.156", "W 2.733 -0.015 0.166", "W -2.735 0.006 0.165", "W 1.353 -0.015 2.467", "W -1.357 0.006 2.468", "W -1.803 1.270 -2.073", "W 1.801 -1.279 -2.073", "W 1.797 2.529 0.147", "W -1.797 -2.537 0.148", "W 0.467 2.616 2.596", "W -0.470 -2.623 2.594", "W -2.278 2.568 2.565", "W 2.280 -2.576 2.558", "W 0.000 -0.004 -4.324", "W 0.001 3.870 -2.084", "W -0.002 -3.879 -2.084", "W 3.659 1.286 -2.087", "W -3.661 -1.295 -2.087", "W 3.659 -2.588 0.124", "W 3.201 2.586 2.570", "W 4.111 0.000 2.580", "W -3.202 -2.595 2.573", "W 0.456 -1.288 4.785", "W -0.456 1.279 4.787"], "at_the_reference": ["Ni 0.000 0.000 0.000", "W 0.908 1.282 -2.226", "W -0.919 2.569 0.006", "W 2.732 -0.012 0.007", "W -0.920 -1.299 -2.223", "W 0.907 1.281 2.240", "W 0.906 -2.588 0.007", "W -2.744 -0.007 0.007", "W -0.919 -1.298 2.239", "W 1.802 2.546 0.006", "W -1.812 1.269 -2.203", "W 1.801 -1.286 -2.202", "W -1.814 1.270 2.220", "W 1.803 -1.287 2.220", "W -1.815 -2.564 0.006", "W -0.007 3.869 -2.226", "W 3.650 1.282 -2.227", "W -0.006 -0.008 -4.466", "W -0.006 3.868 2.243", "W 3.650 1.283 2.243", "W -3.662 -1.300 -2.226", "W -0.005 -3.885 -2.226", "W -0.006 -0.008 4.479", "W 3.653 -2.597 0.006", "W -0.006 -3.885 2.243", "W -3.661 -1.300 2.243"]}, "notes_on_the_results": {"doubts": ["The two farthest sites differ by 0.037 eV, or 4% of the largest energy near the fault, so the reference is that uncertain."]}, "run_times": ["r²SCAN relaxation of the perfect crystal, in the DFT code (1 atoms): 11 s on 8 vCPUs (AMD EPYC).", "r²SCAN single points of the perfect crystal, in the DFT code (10 atoms): 65 s on 8 vCPUs (AMD EPYC).", "r²SCAN relaxations and single points along a slip, in the DFT code (10 atoms): 634 s on 16 vCPUs (AMD EPYC).", "a search of a guest's sites and forms on the learned potential PET-MAD (120 atoms): 87 s on 16 vCPUs (AMD EPYC).", "r²SCAN runs of the wide cell without a guest, in the DFT code, 2 runs (120 atoms): 541 to 864 s each on 16 vCPUs (AMD EPYC, AMD EPYC 9755).", "r²SCAN relaxation and single point of a guest at one site, in the DFT code, 5 runs (120 atoms): 2,769 to 4,610 s each on 16 vCPUs (AMD EPYC 9755, Intel Xeon 6975P-C, Intel Xeon Platinum 8488C).", "PBEsol search for the perfect crystal's volume, in the DFT code (1 atoms): 5 s on 8 vCPUs (AMD EPYC).", "PBEsol single points on r²SCAN's structures, in the DFT code, 3 runs (120 atoms): 808 to 1,606 s each on 16 vCPUs (AMD EPYC 9755, Intel Xeon).", "RPBE search for the perfect crystal's volume, in the DFT code (1 atoms): 5 s on 8 vCPUs (AMD EPYC).", "RPBE single points on r²SCAN's structures, in the DFT code, 3 runs (120 atoms): 1,058 to 1,275 s each on 16 vCPUs (AMD EPYC 9755, Intel Xeon)."]}